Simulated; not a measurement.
{"reaction": "PtCl2(CO) + CH3OH → PtH(CH3O)Cl2(CO)", "what": "Oxidative addition in the gas: the metal inserts into the O–H bond of CH3OH.", "about": "One reaction of two uncharged molecules in the gas. The first is a precursor for atomic layer or chemical vapour deposition, a fragment of one or the product of its earlier exchanges, and the other a co-reactant, etchant, by-product or radical that it may meet. Such reactions run where doses overlap, and are only analogues of those on a surface. The reaction was listed by rule, so the same pair may react faster in another way, and its molecules may never have been made. Each is taken as a monomer, though some, such as BH3 and many of Al's, dimerise. Formulas show which atoms are joined, and no multiple bonds.", "method": {"program": "PySCF 2.15.1, in Gaussian basis sets with density fitting. Elements beyond Kr have scalar-relativistic core potentials, and lighter ones no relativity.", "search": "The learned potential OrbMol-v2 searched each molecule's shapes, conformers and spins. It sought the path from random guesses with the bonds half made, and by drawing the free molecules together, and followed each saddle down on both sides. Isomers of one complex are taken to interconvert freely.", "structures": "The lowest few forms of each molecule and the lowest path's saddles were relaxed in ωB97X-D3(BJ), in def2-TZVP with def2-SVP on C and H. So were that path's intermediates, and the reactants' complex and the deepest one where the potential binds them by over 34 kJ/mol, in one whole spin. That functional also gave the harmonic vibrations (by finite differences), the dipoles, the Mayer bond orders and the Hirshfeld charges, whose free atoms are spherical, spin-restricted Hartree–Fock ones.", "energies": "Single points on those structures in def2-TZVPD, with no counterpoise correction. ωB97M-V is the main method, and each molecule has the spin that is lowest in it. Open shells are unrestricted, and so is a singlet saddle, pair's complex or molecule with a partly filled d shell, where ωB97X-D3(BJ) finds that lower. Those states were tested for stability only in that functional, from which the others start. The d⁰ molecules of Cr, Ru and Os were tested too, unless a doubt says otherwise, but are taken as open shells only where all four functionals prefer that by 8 kJ/mol or more, since exact exchange favours it. Other singlet molecules are restricted and untested. r²SCAN has no exact exchange, and usually puts barriers too low. Spin–orbit coupling is left out, but for the levels of free O, OH and halogen atoms, which are from separate first-order PBE0 runs in our DFT code.", "CCSD(T)": "On restricted Hartree–Fock orbitals with a frozen core, in def2-TZVPP, plus MP2's change on going to def2-QZVPP. It isn't extrapolated to a complete basis. Transition metals' outer s and p shells, and the d shells of Ga to Br and In to I, are correlated in these valence bases with no counterpoise correction, which overbinds their saddles and complexes (by up to 26 kJ/mol, or 39%, in a few tests in MP2).", "thermal_terms": "Ideal gases at 1 bar, of rigid rotors with unscaled harmonic vibrations, each in one conformer. The entropy of modes under about 100 cm⁻¹ is damped by Grimme's formula. All the methods share these terms.", "rates": "Transition-state theory from the free reactants over each saddle, with Eckart's tunnelling. That is in series with their meeting, as hard spheres 5 Å across, and with the products' parting, by detailed balance with such a meeting (or for a single product, with its falling apart at kT/h). They're forward rates, in the limit of high pressure, with any complex in a steady state. An error of 10 kJ/mol changes one eightfold at 300 °C. The shared entropies' error can be tenfold too, and isn't in the spread."}, "known_errors": ["Against measurements on small molecules, ωB97M-V missed three of our five marks. Its reaction enthalpies are off by 7 kJ/mol on average (8%) in 27 cases with no transition metal, which passed, and by 20 (24%) in 14 with one, which missed. Its 16 rates of abstraction are off threefold on average, which passed. Its 12 other rates are off twentyfold, and their changes between like cases by 106%, which missed. The worst are its only two of transition metals: Ti(NMe2)4 with NH3 is ten million times too slow, for no known reason, and Fe(CO)4 with H2, which changes spin, 20,000 times too fast. Its 20 activation energies are off by 7 kJ/mol (42%), which missed. In that order CCSD(T), which lacks that Ti case, is off by 6%, 16%, elevenfold, eightfold and 21%. Four more cases have no calculated rate. Nearly all the rates are of silanes and germanes, and none is of Mo, W, Ru, Rh or Ir, nor of an exchange between centres, a silylation, an addition to an oxo or a transfer of O.", "In 47 random cases with a rate, most of them small, a separate search from other random starts gave one over ten times higher in 1 (2%), by 300,000 times, and over ten times lower in 2.", "DFT refines only the potential's lowest saddle for a stage, unless that fails. "], "molecules": {"PtCl2(CO)": {"spin": "singlet", "charges_e": ["Pt +0.41"], "dipole_D": 1.05, "symmetry_number": 2}, "CH3OH": {"spin": "singlet", "reacting_bonds": ["O–H 0.96 Å, order 0.98"], "charges_e": ["O -0.26"], "dipole_D": 1.78, "symmetry_number": 1}, "PtH(CH3O)Cl2(CO)": {"spin": "singlet", "reacting_bonds": ["Pt–O 1.91 Å, order 0.82", "Pt–H 1.51 Å, order 0.90"], "charges_e": ["Pt +0.54"], "dipole_D": 2.37, "symmetry_number": 1}}, "the_parted_bond_in_the_product": "O–H 2.72 Å, order 0.07", "reaction_enthalpy_at_298_K_kJ_mol": {"ωB97M-V": 56.8, "PW6B95-D3(BJ)": 58.5, "PBE0-D3(BJ)": 51.5, "r²SCAN-D4": 23.9, "CCSD(T)": 43.6, "range": "34.6 kJ/mol, 74% of their mean size", "signs": "agree"}, "of_which_zero_point_kJ_mol": -1.2, "reaction_entropy_at_298_K_J_mol_K": -165.0, "ωB97M-V_reaction_free_energy_at_1_bar_kJ_mol": {"100 °C": 118.5, "200 °C": 134.8, "300 °C": 150.9, "400 °C": 166.7}, "paths": [{"whole_spin": "singlet", "tries": 256, "path": "The lowest found. A lower one may exist.", "stages": [{"saddle_between": "the reactants' complex and the product, by descents in DFT", "imaginary_mode_cm-1": "723i", "enthalpy_over_the_free_reactants_at_298_K_kJ_mol": {"ωB97M-V": 75.8, "PW6B95-D3(BJ)": 73.8, "PBE0-D3(BJ)": 66.8, "r²SCAN-D4": 40.5, "CCSD(T)": 61.1, "range": "35.3 kJ/mol, 56% of their mean size", "signs": "agree"}, "of_which_zero_point_kJ_mol": -6.7, "entropy_at_298_K_J_mol_K": -167.7, "parting": ["O–H 2.49 Å, order 0.03"], "forming": ["Pt–O 1.93 Å, order 0.77", "Pt–H 1.57 Å, order 0.69"], "other_bonds_between_the_two": ["C–O 3.85 Å, order 0.14", "Cl–H 1.80 Å, order 0.31"], "charge_on_the_first_reactants_atoms_e": 0.18, "structure_Å": "Pt 0.00 0.00 0.00; C 1.12 0.94 -1.25; O 1.78 1.46 -2.00; Cl -0.23 -1.63 -1.57; Cl 0.23 1.68 1.61; C -1.82 -2.08 1.04; H -1.22 -2.95 0.76; H -2.38 -2.31 1.97; H -2.56 -1.89 0.24; O -1.04 -0.94 1.33; H -0.87 1.29 0.23"}], "lowest_complexes_found": [{"what": "the reactants' complex", "enthalpy_over_the_free_reactants_at_298_K_kJ_mol": {"ωB97M-V": -152.0, "PW6B95-D3(BJ)": -140.7, "PBE0-D3(BJ)": -143.2, "r²SCAN-D4": -143.9, "range": "11.3 kJ/mol, 8% of their mean size", "signs": "agree"}, "entropy_at_298_K_J_mol_K": -161.8, "parting": ["O–H 0.97 Å, order 0.92"], "forming": ["Pt–O 2.09 Å, order 0.37", "Pt–H 2.49 Å, order 0.00"], "charge_on_the_first_reactants_atoms_e": -0.21}]}], "rates": {"°C": [100, 200, 300, 400], "log10_rate_constant_cm3_per_molecule_and_s": {"ωB97M-V": [-25.7, -23.3, -21.7, -20.5], "PW6B95-D3(BJ)": [-25.4, -23.1, -21.5, -20.4], "PBE0-D3(BJ)": [-24.4, -22.3, -20.9, -19.8], "r²SCAN-D4": [-20.7, -19.4, -18.4, -17.8], "CCSD(T)": [-23.6, -21.6, -20.3, -19.4], "range": [5.0, 3.9, 3.3, 2.7]}, "ωB97M-V_log10_chance_per_collision": [-16.3, -13.9, -12.4, -11.3], "ωB97M-V_limited_at_300_°C_by": "a saddle", "ωB97M-V_tunnelling_factor_at_the_highest_saddle": [1.4, 1.2, 1.2, 1.1]}, "doubts": ["A single product has to lose its energy in collisions, so at a reactor's low pressure the rate can be far lower, or the product may fall apart in another way.", "Some of these results are doubtful; see the notes after them."], "notes_on_the_results": {"doubts": ["At 100 °C and 1 bar a complex's free energy in ωB97M-V is 91 kJ/mol under both the free reactants' and the products'. So once collisions have cooled it the pair can be held there, and the products may come far more slowly than this rate, which counts only free reactants."]}, "run_times": ["search over shapes, conformers and spins, with the learned potential OrbMol-v2, 3 runs (5 to 11 atoms): 12 to 56 s each on 4 vCPUs (AMD EPYC).", "ωB97X-D3(BJ) relaxations and vibrations, and single points in four functionals, in PySCF (5 atoms): 673 s on 16 vCPUs (AMD EPYC).", "ωB97X-D3(BJ) relaxations and vibrations, and single points in four functionals, in PySCF (6 atoms): 31 s on 4 vCPUs (AMD EPYC).", "ωB97X-D3(BJ) relaxations and vibrations, and single points in four functionals, in PySCF (11 atoms): 1,574 s on 8 vCPUs (AMD EPYC).", "search for a reaction's path, with the learned potential OrbMol-v2, 3 runs (11 atoms): 190 to 383 s each on 16 vCPUs (AMD EPYC).", "ωB97X-D3(BJ) saddle search and vibrations, and single points in four functionals, in PySCF (11 atoms): 1,137 s on 8 vCPUs (AMD EPYC).", "ωB97X-D3(BJ) relaxation of a complex, its vibrations, and single points in four functionals, in PySCF (11 atoms): 493 s on 8 vCPUs (AMD EPYC).", "CCSD(T) in a triple-zeta basis, and MP2 in that and a quadruple-zeta one, in PySCF, 2 runs (11 atoms): 2,333 to 2,799 s each on 16 vCPUs (AMD EPYC).", "CCSD(T) in a triple-zeta basis, and MP2 in that and a quadruple-zeta one, in PySCF (5 atoms): 563 s on 8 vCPUs (AMD EPYC).", "CCSD(T) in a triple-zeta basis, and MP2 in that and a quadruple-zeta one, in PySCF (6 atoms): 21 s on 4 vCPUs (AMD EPYC).", "search for forms with the ligands in other places, with the learned potential OrbMol-v2 (11 atoms): 15 s on 4 vCPUs (AMD EPYC)."]}